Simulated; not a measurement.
{"formula": "La3Pd2CuAl3", "space_group": "P-62m", "property": "orbital make-up of the electronic states", "method": {"name": "r²SCAN, with Löwdin's projections of the states", "program": "our DFT code", "known_error": "In our tests on 61 crystals, our DFT code and VASP agreed within 0.05 eV on a centre and 1 point on a share nine times in ten, but another choice of orbitals often changes a share by 10 to 60% of itself, and typically moves a centre by 0.1 eV, or by 0.3 for an early metal's d and 0.7 for a metal's p."}, "notes": ["Our DFT code projects the states on free atoms' orbitals, made orthogonal by Löwdin's method, and our own script averages over energy, so counts and shares are approximate.", "A shell's centre is the mean energy of the middle 80% of its filled states, over all its element's atoms, and its marks are the means around their 10% and 90% points. Its count includes its share of the bonds, so a formally empty shell has one too.", "Energies are from the Fermi level, and states are counted down to −12 eV, or −17 for La 5d and Al 3p. A shell may have gaps between its marks, so its centre is a mean and needn't be a level. Weight in a distant band can pull a mark far out, and the centre too.", "Densities of states are of both spins, and are converged to about 5%, except beside narrow peaks and in dips. Those at the Fermi level are averaged over about 0.1 eV, so beside a steep edge they take in its tail.", "The rest of the states lies in shells that aren't named, such as most elements' outer s, or in no orbital, as between the atoms. Most metals' empty p shells aren't projected on, so their neighbours' counts and shares take in part of that weight.", "The d shell of La is wide enough to take in part of the neighbours' states, so its weight in the filled states and at the Fermi level can be too high.", "The f shell of La is empty in the free atom, so its count is mixed in from other states, and its weight in the filled states and at the Fermi level depends much on the projection."], "structure": {"cell": {"a": 7.361, "c": 4.187}, "sites": [["La", "3f", 0.4181, 0, 0], ["Pd", "2d", "1/3", "2/3", 0.5], ["Cu", "1a", 0, 0, 0], ["Al", "3g", 0.7793, 0, 0.5]], "relaxed_in": "r²SCAN", "starting_structure": "a guess, made by putting other elements into another crystal's structure, and relaxing or resizing it with learned potentials"}, "values": {"filled_shells": {"La 5d": {"electrons_per_atom": 2.2, "centre_eV": -2.28, "lower_mark_eV": -4.9, "upper_mark_eV": -0.3}, "La 4f": {"electrons_per_atom": 0.2, "centre_eV": -1.81, "lower_mark_eV": -3.9, "upper_mark_eV": -0.2}, "Pd 4d": {"electrons_per_atom": 9.2, "centre_eV": -3.47, "lower_mark_eV": -4.1, "upper_mark_eV": -2.6}, "Cu 3d": {"electrons_per_atom": 9.7, "centre_eV": -3.4, "lower_mark_eV": -4.0, "upper_mark_eV": -2.8}, "Al 3p": {"electrons_per_atom": 2.2, "centre_eV": -2.27, "lower_mark_eV": -5.7, "upper_mark_eV": -0.4}}, "states_at_the_fermi_level_per_eV_per_atom": 0.54, "mean_states_per_eV_per_atom_in_ranges_from_the_fermi_level": {"−1.5 to 0 eV": 0.56, "−0.3 to 0 eV": 0.63, "0 to 0.3 eV": 0.44, "0 to 1.5 eV": 0.6}, "shares_at_the_fermi_level_percent": {"La 5d": 41, "Al 3p": 32, "La 4f": 6, "Pd 4d": 6, "Cu 3d": 2, "the rest": 12}, "states_at_the_fermi_level_per_eV_per_atom_of_its_element": {"La 5d": 0.66, "La 4f": 0.1, "Pd 4d": 0.15, "Cu 3d": 0.1, "Al 3p": 0.52}}, "ground_state": {"method": "r²SCAN", "program": "our DFT code", "energy_above_hull_meV_per_atom": 0, "magnetic_order": "none"}, "notes_on_the_results": {"notes": ["Within 1.5 eV of the Fermi level the density of states, per eV and atom and averaged over about 0.1 eV, is highest (0.80) at −0.85 eV. It stays above half of that from −1.23 to +0.23 eV. Within 1.5 eV of the Fermi level it is lowest (0.13) at the lower end of that range."]}, "run_times": {"this_property": ["Our DFT code, r²SCAN single point with density of states (9 atoms, 324 k-points, 1,936-point k-mesh for the density of states): 26 s on 16 vCPUs (AMD EPYC)."]}}